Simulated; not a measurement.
{"formula": "Y5Mg4Pd2", "space_group": "Pbam", "property": "plasma frequency and Fermi velocity", "method": {"name": "r²SCAN", "program": "The DFT code and BoltzTraP2 26.3.1", "known_error": "In our tests on 28 metals, its plasma frequencies missed the measured ones by 13% in the median and were mostly too high, most of all in the magnets Fe and FeSn, at 1.7 and 2.6 times the measured."}, "notes": ["BoltzTraP2 interpolated the bands from 1224 irreducible k-points. The sums over the Fermi surface are at 300 K, without spin–orbit coupling. The plasma frequency is Drude's, unscreened. All electrons are taken to have one mean free path λ, which isn't calculated. Correlations that make electrons heavier are left out."], "structure": {"cell": {"a": 8.233, "b": 18.515, "c": 3.643}, "sites": [["Y", "2a", 0, 0, 0], ["Y", "4g", 0.1177, 0.4138, 0], ["Y", "4g", 0.2497, 0.2202, 0], ["Mg", "4h", 0.0662, 0.85, 0.5], ["Mg", "4h", 0.2075, 0.5677, 0.5], ["Pd", "4h", 0.029, 0.3025, 0.5]], "relaxed_in": "r²SCAN", "starting_structure": "a guess, made by putting other elements into another crystal's structure, and relaxing or resizing it with learned potentials"}, "values": {"plasma_frequency_eV": 2.24, "rms_fermi_velocity_1e5_m_per_s": 2.3, "resistivity_times_mean_free_path_1e-16_ohm_m2": 24.7, "lowest_plasma_frequency_eV": 2.0, "highest_plasma_frequency_eV": 2.64, "resistivity_times_mean_free_path_along_best_axis_1e-16_ohm_m2": 20.8, "resistivity_times_mean_free_path_along_worst_axis_1e-16_ohm_m2": 27.3}, "ground_state": {"method": "r²SCAN", "program": "dft", "energy_above_hull_meV_per_atom": 0, "magnetic_order": "none"}, "notes_on_the_results": {"notes": ["The plasma frequency is 2.64 eV along c, 2.04 along a and 2.00 along b, with a root mean square of 2.24. On their own k-mesh, these sums have 0.92 states per eV and atom at the Fermi level.", "The resistivity times λ is 20.8 × 10⁻¹⁶ Ω m² along c, 27.3 along b and 27.3 along a, with a harmonic mean of 24.7."]}, "run_times": {"this_property": ["r²SCAN single point with band energies, 10 runs (22 atoms, 96 k-points): from 21 s (bands at 40 k-points) to 90 s (bands at 612 k-points) on 16 vCPUs (AMD EPYC), summing to 8.5 min.", "BoltzTraP2, band interpolation and Boltzmann transport, 5 runs (22 atoms): from 3 s (14 bands, 40 irreducible k-points) to 13 s (15 bands, 1,224 irreducible k-points) on 4 vCPUs (AMD EPYC), summing to 27 s.", "Together these used 2.3 vCPU-hours."]}}